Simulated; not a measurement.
{"material": "Fm-3m Pd(110) on P-4m2 AlGaAs₂(100) [zincblende (110)]", "family": "metals on semiconductors and insulators", "design": {"substrate": "AlGaAs2", "film": "Pd", "fit": 1}, "method": "One abrupt interface between two stoichiometric slabs in vacuum, at 0 K, with the film strained to the substrate. Indices are on the axes of each space group's standard setting. Each crystal was relaxed beforehand in r²SCAN+rVV10 in VASP. The learned potential PET-MAD ranked its faces and endings, and with D3 chose the arrangement, and but for magnetic metals and some other magnets set the film's thinning and inner displacements and each slab's far face, which DFT holds as they are. r²SCAN+rVV10 in our DFT code (PAW, 480 eV, dipole correction) relaxed up to 6 Å on each side of the interface, and the same atoms of each slab alone, for up to three pairs of endings. The values are those of the pair with the highest work of separation less the cost of its two cuts, which is the potential's less what the bare slabs gain in DFT. Band edges are those of the unstrained bulk crystals in HSE06, plus any spin–orbit shift from r²SCAN in VASP, lined up by the atoms' potentials in each slab's middle, and followed to the interface along any field there.", "check_against_measurements": {"summary": "The barriers were compared with published measurements on 249 pairs, whatever face was measured and with a pair's two barriers related by its measured gap, and were 0.45 eV off for electrons and 0.53 for holes (root mean square), with the largest misses on wide gaps. Their differences between two substrates under one metal beat predicting none, though for electrons only narrowly without the gaps of over 5 eV, but those between two metals on one substrate didn't: they were 0.44 eV off against 0.38, though 70% of those measured at 0.2 eV or more had the right sign. The works were compared with those of 62 pairs, mostly from liquid drops on ceramics or glass and then raised by 28% (the median by which the solid metals' calculated surface energies exceed their liquids' measured surface tensions), and were 0.76 J/m² too high on average, most of all on nitrides, SiC and diamond, and their differences were worse than predicting none (1.04 against 0.54 J/m²). The dipole is unchecked. Where two metals' barriers were calculated to differ by 0.65 eV or more, the measured difference was typically a third of that, so a ranking of metals is the calculation's, and may not hold in real contacts. The 25 electron barriers that were calculated at 0.6 eV or less, with 1.5 eV or more for holes, were 0.5 eV too low on average. About a fifth of the library was added after this comparison: most of its magnets, ordered alloys and semimetals, every crystal of over 24 atoms, and those with Pr, Nd or a noble gas. Eleven electron barriers with those metals, seven of them Cr's, were then 0.77 eV off, or 0.43 without Cr on BN, which was 2.2 eV too low. Three more were stopped unfinished.", "properties": {"electron barrier": {"bar": "missed, with an error in a change of substrate of 0.63 eV, against a bar of 0.40 and 1.31 for predicting no change", "least_change_taken_as_resolved": "0.65 eV"}, "hole barrier": {"bar": "missed, with an error in a change of substrate of 0.80 eV, against a bar of 0.40 and 1.71 for predicting no change", "least_change_taken_as_resolved": "0.8 eV"}}, "failed": {"a barrier's change between two metals on one substrate": "an error of 0.44 eV, against a bar of 0.40 and 0.38 for predicting no change", "work of separation": "an error in a change of 1.04 J/m², against a bar of 0.45 and 0.54 for predicting no change"}}, "known_limit": "Against measurements of liquid metals on crystals with a gap, this method's works of separation did worse than predicting no change. They are those of ideal, clean faces, and can be many times the measured ones, above all on diamond, SiC and nitrides.", "warnings": ["Under this face, AlGaAs₂'s ordered cell has planes with unlike shares of Ga and Al, where a random alloy's are alike. So its bare levels and the values belong to this ordering and ending, and needn't be the alloy's.", "AlGaAs₂ is a small ordered cell, which stands for a crystal whose mixed atoms are usually disordered. Its gap and band edges may differ from a random one's by a few tenths of an eV.", "Nothing tests how far the two crystals would react in time, or whether this interface could be grown. Other faces, endings or oxygen contents can give very different values."], "substrate": {"formula": "AlGaAs2", "space_group": "P-4m2", "lattice_lengths_A": [3.996, 3.996, 5.672], "face": "(100)", "cells_in_the_ending": 1, "outer_planes_before_relaxing": "AlAs, GaAs at 2.0 Å", "on_the_relaxed_bare_face": "each element's outermost atom lies at a depth of 0.0 Å for As, 0.7 Å for Al and 2.2 Å for Ga", "hse06_gap_eV": 1.75, "r2scan_rvv10_gap_without_spin_orbit_coupling_eV": 1.46, "spin_orbit_coupling_included": true, "bare_ionisation_energy_eV": 5.41, "bare_electron_affinity_eV": 3.66}, "film": {"formula": "Pd", "space_group": "Fm-3m", "lattice_lengths_A": [3.897, 3.897, 3.897], "face": "(110)", "cells_in_the_ending": 1, "outer_planes_before_relaxing": "Pd, Pd at 1.4 Å, Pd at 2.8 Å", "note": "The lattice lengths are the unstrained crystal's, and the bare levels the strained film's.", "bare_work_function_eV": 4.74}, "fit": "2 cells of Pd(110) on 1 of AlGaAs₂(100), with [001] along [010], in 22.7 Å² and 42 atoms; the film is strained by +2.9% and +2.5% in the plane and −2.1% along its normal", "values": {"electron_barrier_eV": 0.96, "hole_barrier_eV": 0.79, "work_of_separation_J_per_m2": 3.18, "shortest_distance_across_A": 2.39, "interface_dipole_eV": 0.12}, "standard_errors": {}, "definitions": {"electron_barrier_eV": "The substrate's conduction edge less the Fermi level.", "hole_barrier_eV": "The Fermi level less the substrate's valence edge.", "work_of_separation_J_per_m2": "The energy to part the interface into two relaxed slabs, with the film still strained.", "shortest_distance_across_A": "The shortest distance between an atom of the substrate and one of the film.", "interface_dipole_eV": "How far joining raises the film's levels against the substrate's, from where a common vacuum level puts them."}, "search": ["the learned potential PET-MAD, with D3's dispersion, relaxed 32 placings of 2 pairs of endings, and has a work of separation of 3.35 J/m² for this one", "AlGaAs₂ ends, before relaxing and in one cell of its face, in AlAs, GaAs at 2.0 Å", "AlGaAs₂'s indices are on its ordered cell's axes, and its (100) is the (110) face of its parent zincblende"], "other_endings": ["in the same DFT with AlGaAs₂ ending in GaAs, AlAs at 2.0 Å, which ranks 0.17 J/m² behind: electron barrier 1.19 eV, hole barrier 0.56 eV, dipole −0.20 eV and work of separation 3.01 J/m², with a bare ionisation energy of 5.51 eV for AlGaAs₂ and Pd–Ga nearest across (its joined cell's furthest atom, of As, moved 1.87 Å; less sure, for a rearranged joined cell)"], "bonding": "shortest distance across 2.39 Å (Pd–Al, the film's atom first); contacts within 1.17 times their covalent radii and 0.7 Å of both atoms' shortest: Pd–Al 22.1 per nm² at 2.39–2.70 Å, Pd–As 22.1 per nm² at 2.47–2.76 Å", "structure": {"cell_A": [[3.996, 0.0, 0.0], [0.0, 5.672, 0.0], [0.0, 0.0, 48.0]], "symbols": "Ga As Al As Ga As Al As Ga As Al As Ga As Al As Ga As Al As Ga As Al As Pd Pd Pd Pd Pd Pd Pd Pd Pd Pd Pd Pd Pd Pd Pd Pd Pd Pd", "substrate_atoms": 24, "positions_from_the_learned_potential_A": [[3.99, 5.25, 7.66], [1.99, 4.08, 6.97], [2.0, 2.85, 9.1], [3.99, 1.43, 9.21], [0.0, 5.65, 11.21], [2.0, 4.22, 11.17], [2.0, 2.84, 13.19], [0.0, 1.42, 13.19], [0.0, 0.0, 15.19], [2.0, 4.25, 15.19], [2.0, 2.84, 17.19], [0.0, 1.42, 17.19], [0.0, 0.0, 19.18], [2.0, 4.25, 19.18], [2.0, 2.84, 21.18], [0.0, 1.42, 21.18], [0.0, 0.0, 23.18], [2.0, 4.25, 23.18], [2.02, 2.8, 25.13], [0.02, 1.43, 25.2], [3.9, 5.66, 27.18], [1.92, 4.22, 27.08], [2.67, 3.81, 29.36], [2.8, 1.13, 29.32], [0.68, 5.33, 41.03], [2.68, 1.08, 39.83], [0.68, 5.33, 38.43], [2.68, 1.08, 37.1], [0.68, 5.33, 35.78], [2.68, 1.08, 34.43], [0.68, 5.33, 33.08], [2.67, 1.07, 31.75], [0.7, 5.33, 30.19], [0.68, 2.49, 41.03], [2.68, 3.91, 39.83], [0.68, 2.5, 38.43], [2.68, 3.91, 37.1], [0.68, 2.49, 35.78], [2.68, 3.92, 34.44], [0.68, 2.5, 33.1], [2.68, 3.94, 31.74], [0.68, 2.51, 30.3]], "relaxed_positions_A": [[3.99, 5.25, 7.66], [1.99, 4.08, 6.97], [2.0, 2.85, 9.1], [3.99, 1.43, 9.21], [0.0, 5.65, 11.21], [2.0, 4.22, 11.17], [2.0, 2.84, 13.19], [0.0, 1.42, 13.19], [0.0, 0.0, 15.19], [2.0, 4.25, 15.19], [2.0, 2.84, 17.19], [0.0, 1.42, 17.19], [0.0, 0.0, 19.18], [2.0, 4.25, 19.18], [2.0, 2.84, 21.18], [0.0, 1.42, 21.18], [0.0, 0.0, 23.18], [2.0, 4.25, 23.18], [2.0, 2.82, 25.15], [-0.0, 1.44, 25.18], [3.86, 5.69, 27.17], [1.9, 4.25, 27.11], [2.67, 3.77, 29.4], [2.85, 1.12, 29.33], [0.71, 5.32, 41.09], [2.71, 1.07, 39.88], [0.71, 5.33, 38.49], [2.71, 1.07, 37.15], [0.71, 5.33, 35.84], [2.71, 1.07, 34.47], [0.71, 5.31, 33.13], [2.69, 1.04, 31.79], [0.73, 5.3, 30.25], [0.71, 2.49, 41.09], [2.71, 3.91, 39.88], [0.71, 2.49, 38.49], [2.71, 3.91, 37.15], [0.71, 2.49, 35.84], [2.7, 3.9, 34.48], [0.7, 2.48, 33.16], [2.71, 3.91, 31.79], [0.7, 2.49, 30.38]], "largest_force_eV_per_A": 0.013}, "run_times": ["structure search with the learned potential PET-MAD and D3 (42 atoms): 109 s on 16 vCPUs (AMD EPYC).", "r²SCAN+rVV10 potentials and edges of a bulk crystal in our DFT code (4 atoms): 7 s on 16 vCPUs (Intel Xeon).", "HSE06 band edges of a bulk crystal in our DFT code (4 atoms): 9 s on 16 vCPUs (AMD EPYC).", "r²SCAN+rVV10 relaxation of a slab in our DFT code, 5 runs (18 to 42 atoms): 29 to 102 s each on 16 vCPUs (AMD EPYC, Intel Xeon).", "r²SCAN+rVV10 single point of a slab in our DFT code, 5 runs (18 to 42 atoms): 19 to 120 s each on 16 vCPUs (AMD EPYC)."]}